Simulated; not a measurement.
{"film": "amorphous In–Ga–Zn oxide (In:Ga:Zn = 10:1:1)", "defect": "an oxygen vacancy", "series": "Oxygen vacancies in amorphous In–Ga–Zn oxide (In:Ga:Zn = 10:1:1), from site to site", "method": "Plane-wave PAW DFT in our DFT code, at the one k-point (¼, ¼, ¼) and at the film's own fixed lattice. r²SCAN found the structures, with the middle of a smooth cutoff at 330 eV in the searches and then at 540 eV. HSE06, DD-PBE0 and HISS are single points at those structures, at 510 eV. DD-PBE0 has 1/ε∞ = 0.25 of exact exchange, by the film's calculated ε∞, and HISS is a double range-separated hybrid. An even number of electrons was relaxed without spin, and then tested for a lower magnetic state in r²SCAN, but in the hybrids only at saddles with a narrow gap. \"HSE06, relaxed\" is no single point, but has each structure converged again in HSE06. At each charge DFT relaxed starting structures about the site, and for a full shell that stayed there a learned potential proposed more. The lowest form at the site was taken, which needn't be the lowest in the cell. Where hops were searched, it then settled, step by step, into any lower minimum that it reaches with its electrons kept, either over less than 0.2 eV or, if that minimum is no hop away, by a way no higher than its lowest hop. Values are for the settled form unless they say otherwise. A vacancy lies at that O site of the perfect film which is left over when all O are matched to those by the least movement, so it can move while trapped electrons stay on some of the same metals. An ionised one often settles at another site, and its main level then includes that move. Annealing, which wasn't done, would let an ionised one find lower sites and the glass close up further about it, and so raise its levels. A hop moves an O or H by over 1.5 Å to another site, or changes what an H is bonded to. It keeps any trapped electrons at every minimum and saddle on its way, and in r²SCAN has a barrier back of at least 0.15 eV. Its barrier is r²SCAN's highest saddle over the start, with no zero-point energy or correction for images. Where it has several, those within 0.1 eV of that one were tested too, and some lower ones, as where its prefactor is large. Its rate adds the waiting time over any of them that lengthens the wait by a quarter or more in some method. An untested one may still be the slowest. A rate is along that one way, and counts no time in any minimum but the start. A hop's end may fall further. A single hop may be undone, so these aren't the activation energies of diffusion. Climbing-image nudged elastic bands (NEBs) ran towards the likeliest neighbouring minima. A saddle was sought at each hump, and any that converged was relaxed down both sides, until saddles, or NEBs with no hump, joined the two ends, or a few rounds had run. The lowest hops found are given, with each sort of end in turn. Rates are from harmonic transition-state theory with quantum modes and no thermal expansion, times Skodje and Truhlar's tunnelling factor for a parabolic barrier. A prefactor is one saddle's rate divided by exp(−barrier/kT), so it includes the zero-point energy, which the barrier leaves out. Every method's rate has r²SCAN's prefactor, in which any other mode within 15 cm⁻¹ of zero counts as 15. The modes are the whole cell's, at the lower cutoff. Structures and charges are r²SCAN's. In, Ga and Zn count as bonded to O within 2.65, 2.35 and 2.5 Å, and to H within 2.45, 2.2 and 2.25. A bond to O is broken or made if it passes that by 0.15 Å on both sides. Coordinates are in Å from the O, the vacant site, the H or the middle of two H.", "film's_making": "The film is modelled by 7 cubic, periodic and stoichiometric cells of 177 atoms, with no surface and no hydrogen of their own. A learned potential cooled each from a melt, at 30 K/ps from 1,900 to 700 K, at no pressure. Most compositions were cooled more slowly, but those like this one then tend to crystallise. 1 more of this film's cells was dropped for beginning to crystallise. r²SCAN relaxed the cells to zero pressure, though a cube keeps a shear stress of about 1 GPa, and aged them: it put a vacancy (neutral, and +2) or a proton at each O, or a hydride beside each metal atom, relaxed, undid that and relaxed again, and kept any form that was over 0.04 eV lower with no O–O or metal–metal bond. A wider search can still find lower ones. A sputtered or ALD film isn't made so, and its structure may differ.", "known_errors": "At 34 sites r²SCAN's search was repeated with twice the effort and another seed. Of their 50 lowest barriers, 37 stayed within 0.05 eV. The rest moved by a median of 24%, and three several-fold, mostly as the defect began in another form. At the full cutoff and with opposite finite differences, 12 hops' r²SCAN prefactors moved by 0.08 of a decade (root mean square; 20%), but the harmonic approximation itself wasn't tested. Converged again in cells eight times as large, in r²SCAN at the lower cutoff, 61 barriers moved by 0.10 eV (root mean square; 12% of their mean), and most where the defect rearranges the film widely. Nine more had saddles whose filled level lay over r²SCAN's conduction edge or within 0.3 eV of it, and at least four of those ionised. Even with their electrons kept at the defect, the nine fell by 25% on average (17% in HSE06 at those structures), and two by over 75%. At the same structures, 31 r²SCAN barriers differed in VASP by 0.05 eV (root mean square; 6%). Against the RPA at the same structures, 36 barriers of defects with H were on average 12% lower in r²SCAN, and 7 to 8% in HSE06 and DD-PBE0, while HISS's scattered by 12%. For 24 of bare vacancies, the root mean square difference was 5% in HSE06 and DD-PBE0, 10% in r²SCAN and 14% in HISS. ", "lab_check": "We found no measured barrier or rate that is known to be this defect's, so these values are unchecked. Models of films' anneals and transistors' drift that were built on like calculations have missed their tests against measurements.", "cell": {"atoms": "In60 Ga6 Zn6 O105", "side_Å": 13.34, "film's_density_g/cm³": 6.57}, "site": "cell 1, site 130 (In3), an O that was chosen at random, apart from its cell's others", "charges": [{"charge": "+2", "start": {"vacant_O_site_in_the_perfect_film,_which_isn't_the_chosen_one": {"its_metals_(and_how_many_O_each_has)": "Zn at 1.93 Å (4 O), In at 2.05 Å (5 O), In at 2.08 Å (6 O)", "Bader_charge_e": -1.25, "electron's_potential_energy_over_the_mean_at_O_eV": 0.34}}, "search": "20 relaxations at neighbouring places, 99 NEBs and 115 saddles", "hops": [{"hop": "the vacancy moves", "saddles_on_the_way": 1, "film's_change": {"furthest_move": "O by 1.63 Å", "move_over_0.5_Å": "3 O", "bonds_broken": "3 In–O", "bonds_made": "3 In–O and 1 Zn–O"}, "saddle": {"its_unstable_mode_moves_most": "O", "moving_O's_metals": "Zn at 1.98 Å (4 O), In at 2.13 Å (5 O), In at 2.20 Å (5 O), In at 2.64 Å (6 O)", "atoms_within_3.5_Å_of_the_moving_O_xyz": "O 0.00 0.00 0.00; Zn 0.64 -1.87 -0.20; In -1.97 0.72 -0.36; In 1.93 0.62 0.87; In -0.67 -1.17 2.27; O -2.46 -0.49 1.34; O 2.55 -1.29 0.11; O 1.17 -0.11 2.67; O -1.38 2.82 -0.39; In 0.29 -0.83 -3.10; O 1.51 2.74 0.77; O 0.65 -2.79 1.49; O 0.63 -2.62 -1.89; O -2.26 -2.29 -0.84", "imaginary_wavenumber_cm⁻¹": 56}, "end": {"metals_about_the_emptied_site": "In3Zn"}, "end_over_the_start_eV": {"r²SCAN": 0.15, "HSE06": 0.13, "DD-PBE0": 0.13, "HISS": 0.1, "HSE06, relaxed": 0.13}, "barrier_eV": {"r²SCAN": 0.31, "HSE06": 0.31, "DD-PBE0": 0.31, "HISS": 0.31, "HSE06, relaxed": 0.33}, "barrier's_range_across_methods": {"eV": 0.02, "percent_of_their_mean": 7}, "zero-point_change_eV": -0.01, "rates": {"100 °C": {"prefactor_THz": 14.0, "log10_of_the_rate_per_second": {"r²SCAN": 9.0, "HSE06": 8.9, "DD-PBE0": 8.9, "HISS": 9.0, "HSE06, relaxed": 8.7}, "range_in_decades": 0.3}, "250 °C": {"prefactor_THz": 14.0, "log10_of_the_rate_per_second": {"r²SCAN": 10.2, "HSE06": 10.2, "DD-PBE0": 10.2, "HISS": 10.2, "HSE06, relaxed": 10.0}, "range_in_decades": 0.2}, "400 °C": {"prefactor_THz": 14.0, "log10_of_the_rate_per_second": {"r²SCAN": 10.9, "HSE06": 10.8, "DD-PBE0": 10.8, "HISS": 10.8, "HSE06, relaxed": 10.7}, "range_in_decades": 0.2}}}, {"hop": "the vacancy moves", "saddles_on_the_way": 3, "film's_change": {"furthest_move": "O by 2.78 Å", "move_over_0.5_Å": "5 O and 2 In", "bonds_broken": "3 In–O and 1 Zn–O", "bonds_made": "4 In–O and 1 Zn–O"}, "saddle": {"its_unstable_mode_moves_most": "O", "moving_O's_metals": "In at 2.04 Å (5 O), In at 2.04 Å (5 O), Zn at 2.39 Å (4 O)", "atoms_within_3.5_Å_of_the_moving_O_xyz": "O 0.00 0.00 0.00; In -0.72 1.28 1.41; In 1.40 -0.08 -1.48; Zn 1.56 -1.35 1.21; O -1.31 -2.22 0.67; In -1.98 -1.48 -1.16; O 1.61 -2.17 -0.46; O 0.58 1.71 -2.51; O -1.52 -0.19 2.77; O 0.95 1.14 2.87", "imaginary_wavenumber_cm⁻¹": 146}, "end": {"metals_about_the_emptied_site": "In3Zn"}, "end_over_the_start_eV": {"r²SCAN": 0.52, "HSE06": 0.55, "DD-PBE0": 0.55, "HISS": 0.6, "HSE06, relaxed": 0.56}, "barrier_eV": {"r²SCAN": 0.79, "HSE06": 0.84, "DD-PBE0": 0.84, "HISS": 0.94, "HSE06, relaxed": 0.83}, "barrier's_range_across_methods": {"eV": 0.16, "percent_of_their_mean": 18}, "zero-point_change_eV": -0.04, "rates": {"100 °C": {"prefactor_THz": 50.0, "log10_of_the_rate_per_second": {"r²SCAN": 3.1, "HSE06": 2.3, "DD-PBE0": 2.3, "HISS": 1.0, "HSE06, relaxed": 2.5}, "range_in_decades": 2.1}, "250 °C": {"prefactor_THz": 45.0, "log10_of_the_rate_per_second": {"r²SCAN": 6.1, "HSE06": 5.6, "DD-PBE0": 5.5, "HISS": 4.6, "HSE06, relaxed": 5.7}, "range_in_decades": 1.5}, "400 °C": {"prefactor_THz": 43.0, "log10_of_the_rate_per_second": {"r²SCAN": 7.7, "HSE06": 7.3, "DD-PBE0": 7.3, "HISS": 6.6, "HSE06, relaxed": 7.4}, "range_in_decades": 1.2}}}, {"hop": "the vacancy moves", "saddles_on_the_way": 2, "film's_change": {"furthest_move": "O by 2.27 Å", "move_over_0.5_Å": "6 O and 1 In", "bonds_broken": "6 In–O", "bonds_made": "6 In–O and 2 Zn–O"}, "saddle": {"its_unstable_mode_moves_most": "O", "moving_O's_metals": "In at 2.03 Å (4 O), In at 2.08 Å (5 O)", "atoms_within_3.5_Å_of_the_moving_O_xyz": "O 0.00 0.00 0.00; In 0.78 -1.60 0.96; In -0.21 0.41 -2.03; In -2.89 -0.18 0.25; O -2.31 1.08 -1.41; In 1.21 2.71 0.12; O 1.80 -0.33 -2.39; O -0.74 2.88 0.76; O 0.26 2.49 -1.90; O -2.37 0.59 2.08; O 0.87 -1.23 2.98; O -0.65 -2.46 -2.18; Zn 2.17 -2.14 -1.60; O -0.56 -3.25 1.02", "imaginary_wavenumber_cm⁻¹": 125}, "end": {"metals_about_the_emptied_site": "In4"}, "end_over_the_start_eV": {"r²SCAN": 0.54, "HSE06": 0.59, "DD-PBE0": 0.59, "HISS": 0.65, "HSE06, relaxed": 0.58}, "barrier_eV": {"r²SCAN": 0.84, "HSE06": 0.86, "DD-PBE0": 0.87, "HISS": 0.94, "HSE06, relaxed": 0.86}, "barrier's_range_across_methods": {"eV": 0.1, "percent_of_their_mean": 12}, "zero-point_change_eV": -0.05, "rates": {"100 °C": {"prefactor_THz": 230.0, "log10_of_the_rate_per_second": {"r²SCAN": 3.1, "HSE06": 2.7, "DD-PBE0": 2.7, "HISS": 1.7, "HSE06, relaxed": 2.8}, "range_in_decades": 1.4}, "250 °C": {"prefactor_THz": 210.0, "log10_of_the_rate_per_second": {"r²SCAN": 6.3, "HSE06": 6.0, "DD-PBE0": 6.0, "HISS": 5.3, "HSE06, relaxed": 6.1}, "range_in_decades": 1.0}, "400 °C": {"prefactor_THz": 210.0, "log10_of_the_rate_per_second": {"r²SCAN": 8.1, "HSE06": 7.8, "DD-PBE0": 7.8, "HISS": 7.3, "HSE06, relaxed": 7.9}, "range_in_decades": 0.8}}}]}, {"charge": "0", "start": {"vacant_O_site_in_the_perfect_film": {"its_metals_(and_how_many_O_each_has)": "In at 2.09 Å (5 O), In at 2.15 Å (5 O), In at 2.18 Å (6 O)", "Bader_charge_e": -1.28, "electron's_potential_energy_over_the_mean_at_O_eV": 0.04}, "trapped_electrons": {"of_the_highest_filled_level": "In with 4 O has 18% (and gains 0.57 e), In with 4 O has 12% (and gains 0.38 e)", "closest_of_those_metals": "In–In at 3.21 Å, against 3.51 in the perfect film"}}, "search": "13 relaxations at neighbouring places, 11 NEBs and 10 saddles", "ionising": "It can give electrons to the conduction band. In r²SCAN the lowest such way found has its top 0.09 eV over the start. That is only an upper bound, and has no rate, since the band lies well over its true edge at this k-point.", "hops": "None with a converged saddle and its electrons trapped all the way was found within about 3.5 eV, which doesn't show that there is none."}], "note_on_the_runs": "A run of rough relaxations has up to four, with the time of all and the steps of the longest.", "run_times": ["rough r²SCAN relaxations of a search, in our DFT code, 11 runs (176 atoms): 58 to 602 s each on 8 vCPUs (AMD EPYC, Intel Xeon).", "rough r²SCAN bands, with their saddles and descents, in our DFT code, 110 runs (176 atoms): 92 to 1,635 s each on 8 vCPUs (AMD EPYC, AMD EPYC 9755, Intel Xeon).", "r²SCAN saddle search and single point, in our DFT code, 3 runs (176 atoms): 329 to 393 s each on 8 vCPUs (AMD EPYC 9755).", "single points in HSE06, DD-PBE0, HISS, with the search for lower states, in our DFT code, 4 runs (176 atoms): 45 to 65 s each on one H100.", "HSE06 saddle search and single point, in our DFT code, 3 runs (176 atoms): 36 to 60 s each on one H100.", "r²SCAN relaxation and single point, in our DFT code, 4 runs (176 atoms): 182 to 331 s each on 8 vCPUs (AMD EPYC, AMD EPYC 9755).", "single points in HSE06, DD-PBE0, HISS, with the search for lower states, in our DFT code, 2 runs (176 atoms): 39 to 40 s each on one H200.", "HSE06 relaxation and single point, in our DFT code, 2 runs (176 atoms): 22 s each on one H200.", "the whole cell's rough r²SCAN force constants, by finite differences, in our DFT code, 5 runs (176 atoms): 213 to 326 s each on one H100.", "HSE06 relaxation and single point, in our DFT code (176 atoms): 22 s on one H100.", "single points in r²SCAN, HSE06, DD-PBE0, HISS, with the search for lower states, in our DFT code, 2 runs (176 atoms): 43 to 49 s each on one H100."]}